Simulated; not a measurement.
{"series": "Adsorption of the compounds SiX4 on Si(100)-(2×1), with one NH₂ and one H on each dimer, and every NH₂ on the same side of the row", "what_changes": "the ligands", "about": "These values are gathered from the members' own records, and the series may have further members that aren't given here. A pair of members is compared in the methods that have both. The methods disagree on it if two put it in opposite orders, each by more than any stated margin, and it's otherwise too close to tell if one is within that margin. Signs are counted likewise. A percentage is null where the mean size is within the margin. Agreement between methods doesn't show that they're right.", "quantities": [{"quantity": "adsorption energy, in eV", "methods_and_checks": ["Plane-wave PAW DFT, with one adsorbate in a periodic slab's cell. A learned potential proposed the poses, r²SCAN+rVV10 relaxed the best, and the other functionals took its lowest structure, which they relaxed again on metals and left as it was elsewhere, so another form may be lower in them. Each value is for the lowest structure found in which the adsorbate stays whole, counted from the clean slab and the free adsorbate, and is negative for binding. A member that reacted in every start, or in effect in its lowest structure, is missing. Reactions weren't searched for and no barrier was calculated, so a member with no remark on a lower product may be only metastable too. Members can also differ in their cell, as each one's coverage shows, and unlike surfaces in their slab's thickness and in how fully they're ended."], "members": [{"member": "SiH4", "note": "0.8 per nm²; no bond to the surface; its class is unchecked against measurements", "r²SCAN+rVV10": -0.2, "rev-vdW-DF2": -0.19, "RPBE-D3": -0.18, "HSE06-D3": -0.27, "ωB97M-V": -0.25}, {"member": "SiF4", "note": "0.8 per nm²; Si bonded to the surface's N at 2.00 Å, hydrogen-bonded; its class is unchecked against measurements", "r²SCAN+rVV10": -0.66, "rev-vdW-DF2": -0.54, "RPBE-D3": -0.4, "HSE06-D3": -0.65, "ωB97M-V": -0.67}, {"member": "SiCl4", "note": "0.8 per nm²; Si bonded to the surface's N at 1.99 Å; its class is unchecked against measurements", "r²SCAN+rVV10": -0.41, "rev-vdW-DF2": -0.38, "RPBE-D3": -0.29, "HSE06-D3": -0.56, "ωB97M-V": -0.54}, {"member": "SiMe4", "note": "0.8 per nm²; no bond to the surface; its class is unchecked against measurements", "r²SCAN+rVV10": -0.37, "rev-vdW-DF2": -0.35, "RPBE-D3": -0.4, "HSE06-D3": -0.44, "ωB97M-V": -0.42}, {"member": "Si(OEt)4", "note": "0.8 per nm²; hydrogen-bonded; its class is unchecked against measurements", "r²SCAN+rVV10": -0.75, "rev-vdW-DF2": -0.71, "RPBE-D3": -0.76, "HSE06-D3": -0.82, "ωB97M-V": -0.83}], "agreement": {"margin": 0.05, "all methods": {"on_each_member's_sign": {"agree": 5, "disagree": 0}, "on_each_pair's_order": {"agree": 8, "disagree": 1, "too_close_to_tell": 1}}, "rev-vdW-DF2 against r²SCAN+rVV10": {"on_each_member's_sign": {"agree": 5, "disagree": 0}, "on_each_pair's_order": {"agree": 9, "disagree": 0, "too_close_to_tell": 1}, "mean_difference": 0.044, "mean_absolute_difference_as_percent_of_the_mean_size": 9.2, "mean_absolute_difference_in_changes_between_members_as_percent_of_their_mean_size": 17.3}, "RPBE-D3 against r²SCAN+rVV10": {"on_each_member's_sign": {"agree": 5, "disagree": 0}, "on_each_pair's_order": {"agree": 8, "disagree": 0, "too_close_to_tell": 2}, "mean_difference": 0.072, "mean_absolute_difference_as_percent_of_the_mean_size": 18.4, "mean_absolute_difference_in_changes_between_members_as_percent_of_their_mean_size": 51.1}, "HSE06-D3 against r²SCAN+rVV10": {"on_each_member's_sign": {"agree": 5, "disagree": 0}, "on_each_pair's_order": {"agree": 9, "disagree": 0, "too_close_to_tell": 1}, "mean_difference": -0.07, "mean_absolute_difference_as_percent_of_the_mean_size": 15.5, "mean_absolute_difference_in_changes_between_members_as_percent_of_their_mean_size": 23.0}, "ωB97M-V against r²SCAN+rVV10": {"on_each_member's_sign": {"agree": 5, "disagree": 0}, "on_each_pair's_order": {"agree": 9, "disagree": 0, "too_close_to_tell": 1}, "mean_difference": -0.064, "mean_absolute_difference_as_percent_of_the_mean_size": 13.4, "mean_absolute_difference_in_changes_between_members_as_percent_of_their_mean_size": 19.4}}}]}